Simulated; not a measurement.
{"formula": "Er2P3N7", "space_group": "P-42_1m", "property": "refractive index and optical absorption", "method": {"name": "r²SCAN by independent particles, moved to HSE06's gap, without excitons, local fields, phonons or spin–orbit coupling", "program": "our DFT code", "known_error": "We have no test with 4f electrons held in the core, and in our tests on 54 other crystals with direct gaps over 1.2 eV, it missed the refractive index measured below the gap by 3% on average."}, "notes": ["The 4f electrons of Er are held in the core, so every transition from or to them is missing, and the real crystal can absorb light below these onsets.", "The remaining notes are on the crystal's structure and ground state.", "Er is calculated as trivalent, with its 4f electrons held in the core, so their moment and levels are left out. Its PAW file is pslibrary's, regenerated with an added f projector that was set by agreement with VASP.", "The gap in r²SCAN is usually too narrow, but the 4f levels that are left out, above all Pr's and Tb's, can really lie inside a wide gap, and make the real one narrower still."], "structure": {"cell": {"a": 7.332, "c": 4.96}, "sites": [["Er", "4e", 0.1605, 0.6605, 0.4886], ["P", "2a", 0, 0, 0], ["P", "4e", 0.3577, 0.8577, 0.0334], ["N", "2c", 0, 0.5, 0.8242], ["N", "4e", 0.3583, 0.8583, 0.7168], ["N", "8f", 0.0839, 0.1632, 0.8093]], "relaxed_in": "r²SCAN", "starting_structure": "a guess, made by putting other elements into another crystal's structure, and relaxing or resizing it with learned potentials"}, "values": {"refractive_index_at_long_wavelengths": 2.15, "electronic_permittivity": 4.61, "refractive_index_at_589_nm": 2.19, "refractive_index_at_589_nm_by_polarisation": {"across c": 2.16, "along c": 2.25}, "birefringence_at_long_wavelengths": 0.079, "birefringence_at_589_nm": 0.086, "abbe_number": 42, "onset_of_direct_absorption_at_1_per_μm_eV": 5.35, "onset_above_band_gap_eV": 0.75, "onset_of_direct_absorption_at_10_per_μm_eV": 5.94, "direct_absorption_at_589_nm_per_μm": 0, "efficiency_of_an_ideal_solar_cell_0.5_μm_thick_by_direct_absorption_percent": 0.0}, "ground_state": {"method": "r²SCAN", "program": "our DFT code", "energy_above_hull_meV_per_atom": 0, "magnetic_order_without_4f_moments": "none"}, "notes_on_the_results": {"notes": ["Every transition is moved up by 0.80 eV, which makes the least direct gap 5.27 eV, as in HSE06. The band gap in HSE06 is 4.60 eV, and without phonons nothing is absorbed between the two.", "The transition across r²SCAN's least direct gap, at Γ, is allowed: its Kane energy 2|p|²/m is 1.05 eV, as a mean over polarisations (1.6 across c and 0.00 along c). That is summed over the 2 transitions within about 0.03 eV of the lowest.", "Some polarisation reaches 1 per μm at 5.29 eV, and at 5.39 eV all of them do, a spread of 0.10 eV. By axis, it is first reached at 5.29 eV across c and 5.39 eV along c.", "Up to 12 eV, the mean ε₂, smoothed by 0.1 eV, has a peak of 7.9 at 8.8 eV.", "The onsets share the error of HSE06's gap. In our tests on crystals other than halides to which it gave 4 to 6 eV, HSE06 missed 14 measured band gaps by 0.4 eV on average, nearly always too narrow, and 28 edges of absorption by as much, either way."]}, "run_times": {"this_property": ["Our DFT code, HSE06 single point with band energies (24 atoms, 36 k-points, bands at 5 k-points): 3.4 min on 16 vCPUs (Intel Xeon).", "Our DFT code, r²SCAN single point with independent-particle optics (24 atoms, 72 k-points, 36-point k-mesh for the optics, 155 bands, k·p interpolation between the k-points): 2.0 min on 4 vCPUs (Intel Xeon).", "Our DFT code, r²SCAN single point with independent-particle optics (24 atoms, 72 k-points, 1 k-point for the optics, 59 empty bands): 57 s on 4 vCPUs (Intel Xeon).", "Together these used 66 vCPU-minutes."]}}